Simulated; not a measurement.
{"property": "how strain changes a point defect's energies", "host": "rock-salt MgO", "formula": "MgO", "defect": "Ti on a site of Mg paired with a vacancy of Mg", "symbol": "Ti_Mg–v_Mg", "method": "Plane-wave PAW DFT, in a supercell of 160 sites with one k-point away from Γ, Gaussian smearing of 0.01 eV and no symmetry, at 0 K and without vibrations, dispersion or spin–orbit coupling. Each charge starts from its own lowest site, structure and spin, which a search of many sites, rebonded shapes and random moves had found in r²SCAN and HSE06, without strain and with an older build. HSE06 relaxed the atoms to 0.005 eV/Å without strain, and to 0.01 at each strain of the series. DD-r²SCAN and r²SCAN each moved the atoms again, without strain. Each method has its own lattice and elastic constants, and its cutoff's middle is 510 eV in HSE06, 570 eV in DD-r²SCAN and 570 eV in r²SCAN. DD-r²SCAN is a dielectric-dependent global hybrid on r²SCAN, whose 33.3% of exact exchange is the inverse of r²SCAN's optical permittivity. G₀W₀ gives only the slope of the host's gap, on r²SCAN's orbitals and lattice and among 6×6×6 k-points. Each relaxed cell was searched for lower electronic states, with an open shell's net spin held. A strained one starts from the unstrained structure and magnetic order, so another form may come lower under strain. Dipoles come from the stress less the perfect supercell's, averaged over the defect's own symmetry. Charged formation energies have Kumagai and Oba's correction, with r²SCAN's static permittivity and its slope in the strain. Their dipoles take the band edge's own slope, in place of the program's estimated offset.", "known_error": "Against measurements, and as a share of their mean size, HSE06 missed the volumes of 12 dopants in Si, Ge, GaAs and diamond by 20% on average, the pressure shifts of 16 levels in Si, Ge, GaAs and InP by 19%, and the traceless dipoles of 6 defects in Si and diamond by 26%, with every clear sign right. Most of those levels' shifts are largely the band's own. No other host was checked, and so no oxide or nitride.", "definitions": "Strain and stress are positive in tension. The conventional cell's a lies along x and its b in the plane of x and y, and tensors are listed as xx, yy, zz, yz, xz and xy. The elastic dipole is minus the formation energy's slope in the strain, with the atoms' chemical potentials fixed. The relaxation volume is that energy's slope in the pressure, where 1 Å³ is 6.24 meV/GPa. It's the crystal's change of volume at a fixed number of sites. An atom's listed neighbours are only its nearest, and may leave out bonds that are over about a tenth longer. So these volumes and the series leave out the new site that a vacancy's atom may take elsewhere, which its formation volume and enthalpy would include. A charged defect's values depend on where its electrons go, and have the Fermi level tied to the valence band's top unless they name the conduction band. Where a strain splits either edge, dipoles and slopes take its mean, while the series takes the highest valence state and the lowest conduction one. Under biaxial strain the crystal is a film on the named plane with a free face, and under uniaxial stress a bar along the named direction with free sides, both by linear elasticity. Slopes are for the printed orientation under each equivalent plane or direction. The series takes at each sign the one that lowers the energy most, as if the defect could turn. Each charge is oriented and turned by itself, so the difference of two charges' printed slopes needn't be a level's.", "notes": ["By the search it can also take the charge +1 and +2, at which it wasn't strained.", "All the methods share a supercell and k-point that needn't have the host's symmetry. Where an unpaired electron has nearly equal orbitals to choose from, that can pick one or turn the dipole."], "host_crystal": {"space_group": "Fm-3m", "a_b_c_Å": {"HSE06": [4.202, 4.202, 4.202], "DD-r²SCAN": [4.166, 4.166, 4.166], "r²SCAN": [4.204, 4.204, 4.204]}, "volume_per_atom_Å3": {"HSE06": 9.27, "DD-r²SCAN": 9.04, "r²SCAN": 9.29}, "bulk_modulus_GPa": {"HSE06": 167, "DD-r²SCAN": 181, "r²SCAN": 167}, "elastic_constants_in_HSE06_GPa": {"C11": 306, "C12": 97, "C44": 155}, "band_gap_eV": {"HSE06": 6.55, "DD-r²SCAN": 8.94, "r²SCAN": 5.69}, "gap_under_pressure_meV_per_GPa": {"HSE06": 64.5, "DD-r²SCAN": 64.7, "r²SCAN": 61.2, "G₀W₀": 73.0}, "dipole_to_add_per_unit_charge_for_the_conduction_band_in_HSE06_eV": [10.8, 10.8, 10.8, 0.0, 0.0, 0.0]}, "states": [{"charge": 0, "net_spin_μB": 0, "structure_in_HSE06": {"point_group_within_0.1_Å": "mm2", "in_words": "One Ti has 6 O at 1.87 to 2.11 Å, and lies on a site of Mg, which in the perfect crystal has 6 neighbours at a mean 2.10 Å. A site of Mg, which in the perfect crystal has 6 neighbours at a mean 2.10 Å, is empty, with 6 O at 2.21 to 2.24 Å from its middle.", "nearest_atoms_Å": ["Ti 0.00 -1.00 1.00", "O 0.00 -1.20 -0.85", "O 0.00 0.85 1.20", "O 1.99 -1.09 1.09", "O -1.99 -1.09 1.09", "O 0.00 -3.11 1.11", "O 0.00 -1.11 3.11", "O 0.00 0.99 -3.24", "O 0.00 3.24 -0.99", "O 2.24 0.99 -0.99", "O -2.24 0.99 -0.99"]}, "Bader_charges_and_volumes_in_HSE06": "Ti +2.38 e and 6.7 Å³; the perfect host's Mg +1.74 e and 4.5 Å³; the perfect host's O -1.74 e and 14.1 Å³", "elastic_dipole_eV": {"HSE06": [2.3, 0.3, 0.3, -0.8, 0.0, 0.0], "DD-r²SCAN": [2.5, 0.4, 0.4, -0.8, 0.0, 0.0], "r²SCAN": [2.2, 0.2, 0.2, -0.7, 0.0, 0.0]}, "relaxation_volume_Å3": {"HSE06": 0.9, "DD-r²SCAN": 1.0, "r²SCAN": 0.8}, "slopes_of_the_formation_energy": {"meV_per_%_of_biaxial_strain": {"(0 0 1), (0 1 0)": {"HSE06": -23, "DD-r²SCAN": -26, "r²SCAN": -23}, "(1 0 0)": {"HSE06": 9, "DD-r²SCAN": 7, "r²SCAN": 9}}, "meV_per_%_of_strain_under_uniaxial_stress": {"[1 1 0], [1 -1 0], [1 0 -1], [1 0 1]": {"HSE06": -11, "DD-r²SCAN": -12, "r²SCAN": -11}, "[0 1 1]": {"HSE06": 13, "DD-r²SCAN": 12, "r²SCAN": 12}, "[0 1 -1]": {"HSE06": -4, "DD-r²SCAN": -5, "r²SCAN": -4}}}}, {"charge": -1, "net_spin_μB": 1, "structure_in_HSE06": {"point_group_within_0.04_Å": "m", "in_words": "One Ti has 6 O at 1.94 to 2.17 Å, and lies on a site of Mg, which in the perfect crystal has 6 neighbours at a mean 2.10 Å. A site of Mg, which in the perfect crystal has 6 neighbours at a mean 2.10 Å, is empty, with 6 O at 2.23 to 2.24 Å from its middle. The largest moments, in μB, are 0.85 on Ti.", "nearest_atoms_Å": ["Ti 0.00 1.01 -1.01", "O 0.00 -0.92 -1.23", "O 0.00 1.24 0.98", "O -2.10 1.09 -1.08", "O 2.10 1.09 -1.08", "O 0.00 3.14 -1.09", "O 0.00 1.10 -3.18", "O 0.00 -3.24 1.01", "O 2.24 -1.00 1.01", "O -2.24 -1.00 1.01", "O 0.00 -1.00 3.25"]}, "Bader_charges_and_volumes_in_HSE06": "Ti +2.01 e and 8.0 Å³", "elastic_dipole_eV": {"HSE06": [4.7, 2.1, 3.1, 0.2, 0.0, 0.0], "DD-r²SCAN": [5.3, 2.6, 3.7, 0.3, 0.0, 0.0], "r²SCAN": [4.5, 2.3, 2.3, 0.3, 0.0, 0.0]}, "relaxation_volume_Å3": {"HSE06": 3.2, "DD-r²SCAN": 3.4, "r²SCAN": 2.9}, "relaxation_volume_with_the_Fermi_level_at_the_conduction_band_Å3": {"HSE06": -7.2, "DD-r²SCAN": -7.0, "r²SCAN": -6.9}, "slopes_of_the_formation_energy": {"meV_per_%_of_biaxial_strain": {"(0 0 1)": {"HSE06": -48, "DD-r²SCAN": -57, "r²SCAN": -54}, "(0 1 0)": {"HSE06": -64, "DD-r²SCAN": -75, "r²SCAN": -54}, "(1 0 0)": {"HSE06": -22, "DD-r²SCAN": -31, "r²SCAN": -19}}, "meV_per_%_of_strain_under_uniaxial_stress": {"[1 1 0], [1 -1 0]": {"HSE06": -23, "DD-r²SCAN": -26, "r²SCAN": -25}, "[1 0 -1], [1 0 1]": {"HSE06": -31, "DD-r²SCAN": -35, "r²SCAN": -25}, "[0 1 1]": {"HSE06": -12, "DD-r²SCAN": -18, "r²SCAN": -12}, "[0 1 -1]": {"HSE06": -9, "DD-r²SCAN": -11, "r²SCAN": -6}}}}, {"charge": -2, "net_spin_μB": 2, "structure_in_HSE06": {"point_group_within_0.04_Å": "mm2", "in_words": "One Ti has 6 O at 2.09 to 2.21 Å and 10 Mg at 2.89 to 3.01 Å, and lies on a site of Mg, which in the perfect crystal has 6 neighbours at a mean 2.10 Å. A site of Mg, which in the perfect crystal has 6 neighbours at a mean 2.10 Å, is empty, with 6 O at 2.24 to 2.25 Å from its middle. The largest moments, in μB, are 1.60 on Ti.", "nearest_atoms_Å": ["Ti -1.02 -1.02 0.00", "O -1.23 1.06 0.00", "O 1.06 -1.23 0.00", "O -1.08 -1.08 2.20", "O -1.08 -1.08 -2.19", "O -3.22 -1.09 0.00", "O -1.09 -3.22 0.00", "O 1.02 1.02 2.24", "O 1.02 3.26 0.00", "O 1.02 1.02 -2.24", "O 3.26 1.02 0.00", "Mg -1.02 1.02 2.05", "Mg -1.02 1.02 -2.05", "Mg 1.02 -1.02 -2.05", "Mg 1.02 -1.02 2.05", "Mg -3.17 -1.07 -2.10", "Mg -1.07 -3.17 2.10", "Mg -3.21 1.04 0.00", "Mg -3.17 -1.07 2.10", "Mg -1.07 -3.17 -2.10"]}, "Bader_charges_and_volumes_in_HSE06": "Ti +1.50 e and 9.7 Å³", "elastic_dipole_eV": {"HSE06": [7.5, 7.5, 10.0, 0.0, 0.0, -0.5], "DD-r²SCAN": [8.4, 8.4, 11.0, 0.0, 0.0, -0.7], "r²SCAN": [7.0, 7.0, 9.7, 0.0, 0.0, -0.5]}, "relaxation_volume_Å3": {"HSE06": 8.0, "DD-r²SCAN": 8.2, "r²SCAN": 7.6}, "relaxation_volume_with_the_Fermi_level_at_the_conduction_band_Å3": {"HSE06": -12.6, "DD-r²SCAN": -12.5, "r²SCAN": -12.0}, "slopes_of_the_formation_energy": {"meV_per_%_of_biaxial_strain": {"(0 0 1)": {"HSE06": -86, "DD-r²SCAN": -103, "r²SCAN": -80}, "(0 1 0), (1 0 0)": {"HSE06": -128, "DD-r²SCAN": -144, "r²SCAN": -124}}, "meV_per_%_of_strain_under_uniaxial_stress": {"[1 1 0]": {"HSE06": -35, "DD-r²SCAN": -41, "r²SCAN": -33}, "[1 -1 0]": {"HSE06": -47, "DD-r²SCAN": -56, "r²SCAN": -44}, "[1 0 -1], [0 1 1], [1 0 1], [0 1 -1]": {"HSE06": -61, "DD-r²SCAN": -67, "r²SCAN": -59}}}}], "levels": [{"transition": "(0/-1)", "above_the_valence_band_eV": {"HSE06": 3.96, "DD-r²SCAN": 4.76, "r²SCAN": 3.49}, "growth_of_its_distance_from_the_valence_band_meV_per_GPa": {"HSE06": 14, "DD-r²SCAN": 15, "r²SCAN": 13}, "growth_of_its_distance_from_the_conduction_band_meV_per_GPa": {"HSE06": 50, "DD-r²SCAN": 49, "r²SCAN": 48}}, {"transition": "(-1/-2)", "above_the_valence_band_eV": {"HSE06": 5.83, "DD-r²SCAN": 6.89, "r²SCAN": 5.13}, "growth_of_its_distance_from_the_valence_band_meV_per_GPa": {"HSE06": 30, "DD-r²SCAN": 30, "r²SCAN": 29}, "growth_of_its_distance_from_the_conduction_band_meV_per_GPa": {"HSE06": 34, "DD-r²SCAN": 35, "r²SCAN": 32}}], "agreement_of_the_methods": "Each of the defect's volumes and slopes has 3 methods. Of the 25 that aren't close to zero, they agree on every sign, and their range is a median 14% of the largest size. They agree on the order of the charges' volumes.", "series_in_HSE06": {"hydrostatic_pressure": {"volume_change_%": [-1.5, 0.0, 1.5], "pressure_GPa": [2.59, 0.0, -2.42], "band_gap_eV": [6.718, 6.554, 6.395], "charge_0": {"change_in_formation_energy_meV": [12, 0, -16], "mean_distance_from_Ti_to_its_4_nearest_O_Å": [1.924, 1.928, 1.932], "mean_distance_from_an_empty_site_of_Mg_to_its_neighbours_Å": [2.212, 2.228, 2.244]}, "charge_-1": {"change_in_formation_energy_meV": [47, 0, -50], "mean_distance_from_Ti_to_its_6_nearest_O_Å": [2.067, 2.075, 2.082], "mean_distance_from_an_empty_site_of_Mg_to_its_neighbours_Å": [2.224, 2.24, 2.255]}, "charge_-2": {"change_in_formation_energy_meV": [122, 0, -125], "mean_distance_from_Ti_to_its_6_nearest_O_Å": [2.155, 2.165, 2.175], "mean_distance_from_an_empty_site_of_Mg_to_its_neighbours_Å": [2.23, 2.245, 2.261]}, "(0/-1)_above_the_valence_band_eV": [3.998, 3.963, 3.929], "(-1/-2)_above_the_valence_band_eV": [5.909, 5.834, 5.759]}, "biaxial_strain_on_(0 0 1)_unless_another_is_named": {"strain_%": [-2.0, -1.0, 0.0, 1.0, 2.0], "stress_GPa": [-7.76, -3.63, 0.0, 3.2, 6.02], "volume_change_per_unit_strain": 1.36, "band_gap_eV": [6.792, 6.671, 6.554, 6.392, 6.232], "rise_of_the_valence_top_beyond_its_mean_slope_meV": [51, 29, 0, 15, 28], "charge_0": {"plane": ["(1 0 0)", "(1 0 0)", null, "(0 0 1)", "(0 0 1)"], "change_in_formation_energy_meV": [-56, -19, 0, -31, -77], "mean_distance_from_Ti_to_its_4_nearest_O_Å": [1.926, 1.928, 1.928, 1.933, 1.937], "mean_distance_from_an_empty_site_of_Mg_to_its_neighbours_Å": [2.199, 2.213, 2.228, 2.243, 2.258]}, "charge_-1": {"plane": ["(1 0 0)", "(1 0 0)", null, "(0 1 0)", "(0 1 0)"], "change_in_formation_energy_meV": [-28, -12, 0, -84, -178], "mean_distance_from_Ti_to_its_6_nearest_O_Å": [2.061, 2.068, 2.075, 2.082, 2.09], "mean_distance_from_an_empty_site_of_Mg_to_its_neighbours_Å": [2.212, 2.226, 2.24, 2.253, 2.267]}, "charge_-2": {"plane": ["(0 0 1)", "(0 0 1)", null, "(0 1 0)", "(0 1 0)"], "change_in_formation_energy_meV": [50, 23, 0, -158, -324], "mean_distance_from_Ti_to_its_6_nearest_O_Å": [2.147, 2.156, 2.165, 2.174, 2.184], "mean_distance_from_an_empty_site_of_Mg_to_its_neighbours_Å": [2.217, 2.231, 2.245, 2.259, 2.274]}, "(0/-1)_above_the_valence_band_eV": [3.991, 3.97, 3.963, 3.909, 3.861], "(-1/-2)_above_the_valence_band_eV": [5.912, 5.869, 5.834, 5.76, 5.688]}, "uniaxial_stress_along_[1 1 0]_unless_another_is_named": {"strain_%": [-1.0, 0.0, 1.0], "stress_GPa": [-3.36, 0.0, 3.15], "volume_change_per_unit_strain": 0.65, "band_gap_eV": [6.59, 6.554, 6.438], "rise_of_the_valence_top_beyond_its_mean_slope_meV": [33, 0, 45], "charge_0": {"direction": ["[0 1 1]", null, "[1 1 0]"], "change_in_formation_energy_meV": [-16, 0, -15], "mean_distance_from_Ti_to_its_4_nearest_O_Å": [1.928, 1.928, 1.931], "mean_distance_from_an_empty_site_of_Mg_to_its_neighbours_Å": [2.222, 2.228, 2.235]}, "charge_-1": {"direction": ["[0 1 -1]", null, "[1 0 -1]"], "change_in_formation_energy_meV": [-28, 0, -80], "mean_distance_from_Ti_to_its_6_nearest_O_Å": [2.073, 2.075, 2.078], "mean_distance_from_an_empty_site_of_Mg_to_its_neighbours_Å": [2.233, 2.24, 2.246]}, "charge_-2": {"direction": ["[1 1 0]", null, "[1 0 -1]"], "change_in_formation_energy_meV": [-34, 0, -154], "mean_distance_from_Ti_to_its_6_nearest_O_Å": [2.162, 2.165, 2.169], "mean_distance_from_an_empty_site_of_Mg_to_its_neighbours_Å": [2.239, 2.245, 2.252]}, "(0/-1)_above_the_valence_band_eV": [3.951, 3.963, 3.898], "(-1/-2)_above_the_valence_band_eV": [5.829, 5.834, 5.76]}}, "run_times": ["HSE06 relaxation and search for lower states of the perfect supercell, in the DFT code (160 atoms): 27 s on one H100.", "HSE06 relaxation and search for lower states, in the DFT code, 3 runs (159 atoms): 31 to 51 s each on one H100.", "HSE06 relaxations and searches for lower states under strain of the perfect supercell, in the DFT code, 2 runs (160 atoms): 40 to 42 s each on one H100.", "HSE06 relaxations and searches for lower states under strain of the perfect supercell, in the DFT code, 6 runs (160 atoms): 38 to 85 s each on one H200.", "HSE06 relaxations and searches for lower states under strain, in the DFT code, 3 runs (159 atoms): 151 to 301 s each on one H100.", "DD-r²SCAN relaxation and search for lower states of the perfect supercell, in the DFT code (160 atoms): 33 s on one H200.", "DD-r²SCAN relaxation and search for lower states, in the DFT code, 3 runs (159 atoms): 40 to 77 s each on one H100.", "r²SCAN relaxation and search for lower states of the perfect supercell, in the DFT code (160 atoms): 104 s on 8 vCPUs (AMD EPYC).", "r²SCAN relaxation and search for lower states, in the DFT code, 3 runs (159 atoms): 143 to 1,066 s each on 8 vCPUs (AMD EPYC, Intel Xeon)."]}